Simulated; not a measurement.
{"material": "amorphous Si₉₂Y₈ oxynitride with 10% N", "family": "silicate, aluminate and oxynitride glasses", "design": {"Al": 0, "Mg": 0, "Sr": 0, "La": 0, "Y": 8, "Sc": 0, "Ta": 0, "Ti": 0, "nitrogen": 10}, "nominal_atomic_percent": {"Si": 32.09, "Y": 2.79, "O": 58.6, "N": 6.51}, "method": "One small cell of this glass, which a learned potential quenched from the melt. r²SCAN in the DFT code relaxed the atoms without spin, in a cell whose volume the potential had set, and HSE06 was run on the result. A gap lies between a cell's highest filled and lowest empty levels at Γ, so tail and defect states count. The formation energy is from the elements' crystals and O₂ and N₂ molecules, with no correction. The quench is many orders of magnitude faster than any real melt's, and the glass has no hydrogen or pores, so a deposited film may be denser or lighter. This composition may crystallise, unmix or lose nitrogen when it is really melted.", "check_against_measurements": "None of these values has been checked against measurements.", "atoms_in_the_cell": {"N": 5, "O": 47, "Si": 25, "Y": 3}, "shows_crystalline_order": false, "formation_energy_ev_per_atom": -2.783, "r2scan_gap_ev": 3.405, "hse06_gap_ev": 4.344, "relaxation": {"converged": true, "steps": 6, "energy_change_ev": -0.092, "largest_force_left_ev_per_angstrom": 0.053}, "structure_from_the_learned_potential": {"cubic_cell_side_angstrom": 10.46, "positions_angstrom": {"N": [[1.216, 7.263, 10.424], [3.818, 5.016, 2.627], [10.063, 2.14, 4.525], [4.898, 6.9, 4.141], [7.493, 5.613, 1.744]], "O": [[6.442, 9.645, 8.601], [2.234, 2.706, 8.946], [1.281, 10.071, 2.937], [0.744, 0.919, 7.692], [9.731, 7.333, 1.962], [2.355, 3.304, 1.07], [7.768, 4.401, 8.462], [7.522, 0.235, 6.476], [10.037, 3.059, 8.585], [6.478, 3.249, 6.629], [8.254, 3.258, 0.208], [5.241, 6.483, 10.081], [3.224, 9.266, 0.882], [8.366, 0.004, 1.851], [2.165, 1.153, 4.886], [6.899, 10.034, 3.898], [9.251, 3.749, 2.555], [3.017, 8.108, 9.033], [0.579, 8.772, 7.418], [5.479, 1.325, 5.209], [9.085, 10.007, 8.579], [9.765, 9.251, 5.101], [7.407, 2.781, 4.18], [1.07, 9.889, 9.759], [7.687, 1.697, 8.677], [1.278, 7.435, 5.287], [1.324, 3.104, 6.441], [3.797, 1.245, 0.102], [5.254, 5.261, 7.923], [3.653, 7.619, 6.452], [7.105, 5.886, 6.334], [9.439, 6.949, 6.382], [5.637, 10.185, 1.449], [1.825, 3.473, 3.716], [3.457, 9.309, 4.381], [8.174, 6.918, 4.091], [7.099, 8.149, 2.073], [5.071, 4.016, 4.696], [9.066, 4.634, 5.083], [1.636, 6.286, 7.576], [5.532, 9.096, 5.907], [2.979, 5.371, 5.377], [9.829, 5.261, 0.402], [1.264, 5.53, 2.133], [3.0, 5.422, 9.436], [3.62, 0.779, 2.683], [4.577, 3.63, 10.011]], "Si": [[4.405, 8.2, 5.045], [2.346, 6.615, 6.148], [2.077, 8.775, 10.309], [8.469, 6.093, 5.442], [2.091, 6.671, 9.06], [6.37, 10.428, 5.378], [4.08, 0.172, 1.274], [8.212, 6.957, 2.466], [10.455, 8.168, 6.01], [3.193, 2.733, 10.263], [8.48, 3.053, 9.079], [0.973, 2.506, 7.918], [6.991, 9.8, 2.263], [4.188, 5.33, 4.245], [1.213, 2.507, 4.894], [6.078, 2.849, 5.114], [2.58, 0.07, 3.738], [0.319, 6.356, 1.132], [4.587, 5.137, 9.424], [0.211, 10.029, 8.355], [8.63, 4.464, 1.231], [6.677, 4.671, 7.324], [8.966, 3.32, 4.096], [7.641, 0.161, 8.128], [2.324, 4.296, 2.39]], "Y": [[9.776, 0.122, 3.503], [5.198, 8.012, 8.189], [5.373, 6.459, 1.855]]}}, "structure_relaxed_by_dft": {"cubic_cell_side_angstrom": 10.46, "positions_angstrom": {"N": [[1.241, 7.251, 10.446], [3.828, 5.029, 2.612], [10.071, 2.139, 4.504], [4.918, 6.899, 4.142], [7.496, 5.618, 1.731]], "O": [[6.447, 9.647, 8.639], [2.223, 2.697, 8.963], [1.3, 10.021, 2.915], [0.728, 0.913, 7.692], [9.739, 7.325, 1.983], [2.356, 3.301, 1.082], [7.77, 4.392, 8.459], [7.502, 0.225, 6.492], [10.042, 3.055, 8.59], [6.512, 3.235, 6.608], [8.257, 3.253, 0.214], [5.225, 6.483, 10.057], [3.227, 9.285, 0.863], [8.348, 0.013, 1.858], [2.139, 1.13, 4.876], [6.873, 10.024, 3.907], [9.259, 3.774, 2.557], [3.007, 8.106, 9.031], [0.579, 8.771, 7.419], [5.482, 1.335, 5.196], [9.073, 9.99, 8.586], [9.756, 9.278, 5.122], [7.411, 2.796, 4.16], [1.062, 9.889, 9.767], [7.693, 1.695, 8.681], [1.257, 7.442, 5.284], [1.327, 3.089, 6.448], [3.81, 1.258, 0.098], [5.258, 5.23, 7.913], [3.644, 7.618, 6.443], [7.102, 5.884, 6.334], [9.418, 6.967, 6.395], [5.625, 10.172, 1.46], [1.849, 3.478, 3.733], [3.471, 9.306, 4.356], [8.183, 6.917, 4.088], [7.091, 8.146, 2.094], [5.086, 4.037, 4.698], [9.064, 4.638, 5.087], [1.628, 6.283, 7.573], [5.521, 9.1, 5.928], [2.968, 5.382, 5.358], [9.839, 5.256, 0.404], [1.266, 5.521, 2.145], [2.993, 5.415, 9.428], [3.596, 0.795, 2.678], [4.575, 3.643, 10.016]], "Si": [[4.411, 8.196, 5.038], [2.327, 6.615, 6.143], [2.079, 8.774, 10.309], [8.468, 6.092, 5.439], [2.086, 6.671, 9.064], [6.361, 10.433, 5.38], [4.083, 0.192, 1.279], [8.214, 6.959, 2.465], [10.437, 8.183, 6.008], [3.188, 2.743, 10.277], [8.485, 3.054, 9.086], [0.97, 2.495, 7.921], [6.994, 9.8, 2.275], [4.19, 5.338, 4.238], [1.213, 2.498, 4.891], [6.087, 2.854, 5.092], [2.571, 0.064, 3.727], [0.314, 6.345, 1.152], [4.58, 5.135, 9.404], [0.207, 10.021, 8.362], [8.636, 4.462, 1.227], [6.686, 4.656, 7.309], [8.975, 3.328, 4.094], [7.646, 0.167, 8.132], [2.333, 4.294, 2.401]], "Y": [[9.806, 0.128, 3.483], [5.208, 8.046, 8.191], [5.395, 6.449, 1.845]]}}, "run_times": ["a learned potential's quench at 7 K/ps in LAMMPS, 4 melts to a run, 4 runs (399 to 401 atoms): 4,694 to 5,577 s each on 4 vCPUs (AMD EPYC).", "a learned potential's quench of 6 small cells in LAMMPS (80 atoms): 321 s on 4 vCPUs (AMD EPYC).", "r²SCAN relaxation, 6 runs (78 to 83 atoms): 35 to 125 s each on 16 vCPUs (AMD EPYC, Intel Xeon).", "r²SCAN single point, 6 runs (78 to 83 atoms): 6 to 9 s each on 16 vCPUs (AMD EPYC, Intel Xeon).", "HSE06 single point, 6 runs (78 to 83 atoms): 10 to 57 s each on 16 vCPUs (AMD EPYC, Intel Xeon)."]}